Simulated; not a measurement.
{"film": "amorphous In–Ga oxide (In:Ga = 1:5)", "defect": "one added O", "series": "Added O atoms in amorphous In–Ga oxide (In:Ga = 1:5), from site to site", "method": "Plane-wave PAW DFT in our DFT code, at the one k-point (¼, ¼, ¼) and at the film's own fixed lattice. r²SCAN found the structures, with the middle of a smooth cutoff at 330 eV in the searches and then at 540 eV. HSE06, DD-PBE0 and HISS are single points at those structures, at 510 eV. DD-PBE0 has 1/ε∞ = 0.298 of exact exchange, by the film's calculated ε∞, and HISS is a double range-separated hybrid. An even number of electrons was relaxed without spin, and then tested for a lower magnetic state in r²SCAN, but in the hybrids only at a peroxide's saddles with a narrow gap. \"HSE06, relaxed\" is no single point, but has each structure converged again in HSE06. At each charge DFT relaxed starting structures about the site. Where a first round of those gave a form of the wanted sort, with an even number of electrons, a learned potential proposed more. The lowest form of that sort was taken, which needn't be the lowest in the cell. Where hops were searched, it then settled, step by step, into any lower minimum that it reaches with its charge kept, either over less than 0.2 eV or, if that minimum is no hop away, by a way no higher than its lowest hop. The film wasn't annealed about it. At −2 the added O is an oxide ion like the rest, and is taken to be the one that is left over when all O are matched to the perfect film's sites by the least movement. At 0 two O are bonded, as a peroxide. The first starts lay within about 3.5 Å of the chosen O, and were followed wherever they relaxed to. The charge −1, which has one hole within 4.2 Å of the added O, was searched from their forms. A single hole counts as trapped if two atoms have at least 0.45 of its spin in r²SCAN, by Hirshfeld's moments. r²SCAN tends to spread a hole, and to distort the film too little about it. It may find none where a hybrid would, and the hybrids' single points may bind one too weakly. That, or a missed form, would make the correlation energy U too low. So a hole was also relaxed in HSE06 directly, with the metals pushed back from one O near the defect, and the spin set there. It began from r²SCAN's lowest minimum, or from the form with no hole, and r²SCAN's starts may include its result. In \"HSE06, relaxed\", levels and comparisons between sites take the lower of the two forms, unless that hole went over 4.2 Å away. Where it's over 0.1 eV the lower, those comparisons leave out the other methods' values that involve this charge, as a film's means always do. They leave out those values in every method where HSE06's hole didn't stay at the defect, and r²SCAN's lies over 0.2 eV above one that spread or went elsewhere. A hop moves the defect by over 1.5 Å, or changes which anions are bonded to each other. It keeps its charge all the way, and in r²SCAN has a barrier back of at least 0.15 eV. Ways on which the charge leaves for a band weren't aimed at, and don't count. An oxide ion often moves by pushing on the next, so any O within 3 Å of it may make that move. But where the spare's own place moves no more than 1.5 Å, it's called a rearrangement, and isn't ranked among the ion's hops. A peroxide's paths were searched without spin, so a lower one on which its two holes part would be missed. A hop's barrier is r²SCAN's highest saddle over the start, with no zero-point energy or correction for images. Where it has several, those within 0.1 eV of that one were tested too, and some lower ones, as where its prefactor is large. So was every saddle at which a peroxide's bond is over 1.6 Å long, or shared with a third O, as the hybrids raise those. Its rate adds the waiting time over any of them that lengthens the wait by a quarter or more in some method. An untested one may still be the slowest. A rate is along that one way, and counts no time in any minimum but the start. A hop's end may fall further. A single hop may be undone, so these aren't the activation energies of diffusion. Climbing-image nudged elastic bands (NEBs) ran towards the likeliest neighbouring minima. A saddle was sought at each hump, and any that converged was relaxed down both sides, until saddles, or NEBs with no hump, joined the two ends, or a few rounds had run. The lowest hops found are given, with each sort of end in turn. Rates are from harmonic transition-state theory with quantum modes and no thermal expansion, times Skodje and Truhlar's tunnelling factor for a parabolic barrier. A prefactor is one saddle's rate divided by exp(−barrier/kT), so it includes the zero-point energy, which the barrier leaves out. Every method's rate has r²SCAN's prefactor, in which any other mode within 15 cm⁻¹ of zero counts as 15. The modes are the whole cell's, at the lower cutoff. Structures and charges are r²SCAN's. A way that was still unjoined after a few rounds of NEBs was dropped, unless those put it under every joined hop, in which case more were run. In, Ga and Zn count as bonded to O, F or N within 2.65, 2.35 and 2.5 Å, and to Cl within 0.35 more. Two anions are bonded within 2.1 Å, or 2.3 with Cl. A metal's count of O leaves out an added O₂. Its bond to O is broken or made if it passes that length by 0.15 Å on both sides.", "film's_making": "The film is modelled by 8 cubic, periodic and stoichiometric cells of 180 atoms, with no surface and no hydrogen of their own. A learned potential cooled each from a melt, at 10 K/ps from 1,900 to 700 K, at no pressure. r²SCAN relaxed the cells to zero pressure, though a cube keeps a shear stress of about 1 GPa, and aged them: it put a vacancy (neutral, and +2) or a proton at each O, or a hydride beside each metal atom, relaxed, undid that and relaxed again, and kept any form that was over 0.04 eV lower with no O–O or metal–metal bond. A wider search can still find lower ones. A sputtered or ALD film isn't made so, and its structure may differ.", "known_errors": "At 14 sites of seven such defects in two compositions, r²SCAN's search was repeated with about twice the starts and paths. Two, of F and Cl in an O's place, found lower starts and hadn't ended. Of the others' 14 lowest barriers, eight stayed within 0.05 eV, and six fell, by 3 to 23%, so a lower hop is often missed. Converged again in cells four times as large, in r²SCAN at the lower cutoff, 13 barriers moved by 0.06 eV (root mean square; 4% of their mean), and one of them by about 20%. Another, which moves 26 atoms, didn't converge there. At the same structures, 94 r²SCAN barriers, none of them O₂'s, differed in VASP by 0.05 eV (root mean square; 4% of their mean), and the oxide ion's by 9%. Against the RPA at the same structures, 131 barriers of F, Cl, N₂ and the oxide ion differed by 8% in r²SCAN, 4% in HSE06, 5% in DD-PBE0 and 14% in HISS (root mean squares, over their mean of 1.3 eV). But 31 of a peroxide were on average 5% under the RPA's in r²SCAN, and 28% over it in HSE06, 33% in DD-PBE0 and 55% in HISS. These defects' prefactors weren't tested, and nor was the harmonic approximation.", "lab_check": "We know of no measured barrier or rate that is surely this defect's, so these values are unchecked.", "cell": {"atoms": "In12 Ga60 O108", "side_Å": 12.98, "film's_density_g/cm³": 5.5}, "site": "cell 2, site 125, an O that was chosen at random, apart from its cell's others", "charges": [{"charge": "−2", "start": {"it_is": "an oxide ion", "its_anions": [{"atom": "O", "its_metals_(and_how_many_O_each_has)": "Ga at 1.79 Å (4 O), In at 2.02 Å (5 O)", "Bader_charge_e": -1.24}]}, "other_charges'_lowest_forms,_with_electrons_at_the_conduction_edge": {"0": {"away_Å": 2.0, "over_this_start,_with_that_move_but_no_barrier_eV": {"r²SCAN": 2.17, "HSE06": 2.58, "DD-PBE0": 3.59, "HISS": 3.49, "HSE06, relaxed": 2.64}}, "−1": {"away_Å": 2.7, "over_this_start,_with_that_move_but_no_barrier_eV": {"r²SCAN": 1.06, "HSE06": 1.41, "DD-PBE0": 1.9, "HISS": 1.86, "HSE06, relaxed": 1.45}}}, "search": "22 relaxations at neighbouring places, 15 NEBs and 12 saddles, some of which may be the same", "hops": [{"hop": "the spare oxide ion moves on", "the_spare's_place_moves,_whichever_O_takes_it,_by_Å": 3.78, "saddles_on_the_way": 2, "film's_change": {"furthest_move": "O by 1.84 Å", "move_over_0.5_Å": "6 O and 3 Ga", "bonds_broken": "3 Ga–O", "bonds_made": "2 In–O and 4 Ga–O"}, "saddle": {"its_unstable_mode_moves_most": "O", "moving_O's_metals": "Ga at 1.75 Å (4 O), Ga at 1.81 Å (5 O)", "atoms_within_3.5_Å_of_the_moving_O_xyz": "O 0.00 0.00 0.00; Ga 0.51 -1.63 -0.41; Ga -1.77 0.36 0.08; O 2.12 -0.83 -1.05; O -1.03 0.98 2.12; O -1.95 -0.60 -1.59; O 1.96 0.69 1.57; Ga 0.53 0.18 2.56; Ga 1.40 0.43 -2.23; O -2.14 2.15 -0.12; O 0.50 -3.06 0.80; O 1.38 2.26 -1.84; Ga 3.24 -0.13 0.36; O 0.03 -2.81 -1.72; O -3.18 -0.53 0.99; O 0.74 -1.65 2.98", "imaginary_wavenumber_cm⁻¹": 161}, "end": {"it_is": "an oxide ion", "its_anions": [{"atom": "O", "its_metals_(and_how_many_O_each_has)": "Ga at 1.81 Å (4 O), Ga at 1.90 Å (5 O), Ga at 1.98 Å (5 O)", "Bader_charge_e": -1.28}]}, "end_over_the_start_eV": {"r²SCAN": 0.71, "HSE06": 0.76, "DD-PBE0": 0.78, "HISS": 0.86, "HSE06, relaxed": 0.76}, "barrier_eV": {"r²SCAN": 1.03, "HSE06": 1.04, "DD-PBE0": 1.05, "HISS": 1.08, "HSE06, relaxed": 1.04}, "barrier's_range_across_methods": {"eV": 0.05, "percent_of_their_mean": 5}, "zero-point_change_eV": 0.0, "rates": {"100 °C": {"prefactor_THz": 2.1, "log10_of_the_rate_per_second": {"r²SCAN": -1.6, "HSE06": -1.8, "DD-PBE0": -1.9, "HISS": -2.3, "HSE06, relaxed": -1.8}, "range_in_decades": 0.7}, "250 °C": {"prefactor_THz": 2.3, "log10_of_the_rate_per_second": {"r²SCAN": 2.4, "HSE06": 2.3, "DD-PBE0": 2.2, "HISS": 1.9, "HSE06, relaxed": 2.3}, "range_in_decades": 0.5}, "400 °C": {"prefactor_THz": 2.4, "log10_of_the_rate_per_second": {"r²SCAN": 4.6, "HSE06": 4.6, "DD-PBE0": 4.5, "HISS": 4.3, "HSE06, relaxed": 4.6}, "range_in_decades": 0.4}}}, {"hop": "the spare oxide ion moves on", "the_spare's_place_moves,_whichever_O_takes_it,_by_Å": 4.62, "saddles_on_the_way": 3, "film's_change": {"furthest_move": "O by 2.11 Å", "move_over_0.5_Å": "6 O, 1 Ga and 1 In", "bonds_broken": "1 In–O and 3 Ga–O", "bonds_made": "4 In–O and 5 Ga–O"}, "saddle": {"its_unstable_mode_moves_most": "O", "moving_O's_metals": "Ga at 1.82 Å (5 O), Ga at 1.88 Å (5 O), Ga at 1.96 Å (6 O), In at 2.63 Å (6 O)", "atoms_within_3.5_Å_of_the_moving_O_xyz": "O 0.00 0.00 0.00; Ga 1.21 -1.30 0.39; Ga -0.18 1.09 -1.52; Ga 0.24 1.30 1.45; O -0.66 2.23 -0.10; O -0.28 -2.26 1.20; O 1.68 -0.13 1.95; O -0.58 -0.62 -2.49; In -2.14 -0.83 1.28; O -1.02 0.25 2.53; O 1.52 0.64 -2.26; O -2.91 -0.15 -0.55; O 1.77 -2.09 -1.26; Ga -2.30 -1.10 -2.02; In 0.30 -1.23 3.17", "imaginary_wavenumber_cm⁻¹": 119}, "end": {"it_is": "an oxide ion", "its_anions": [{"atom": "O", "its_metals_(and_how_many_O_each_has)": "Ga at 1.93 Å (5 O), Ga at 1.93 Å (5 O), Ga at 2.10 Å (5 O), In at 2.29 Å (6 O)", "Bader_charge_e": -1.33}]}, "end_over_the_start_eV": {"r²SCAN": 0.89, "HSE06": 0.93, "DD-PBE0": 0.94, "HISS": 1.01, "HSE06, relaxed": 0.94}, "barrier_eV": {"r²SCAN": 1.06, "HSE06": 1.09, "DD-PBE0": 1.1, "HISS": 1.18, "HSE06, relaxed": 1.1}, "barrier's_range_across_methods": {"eV": 0.12, "percent_of_their_mean": 11}, "zero-point_change_eV": -0.03, "rates": {"100 °C": {"prefactor_THz": 13.0, "log10_of_the_rate_per_second": {"r²SCAN": -1.2, "HSE06": -1.6, "DD-PBE0": -1.8, "HISS": -2.9, "HSE06, relaxed": -1.8}, "range_in_decades": 1.7}, "250 °C": {"prefactor_THz": 13.0, "log10_of_the_rate_per_second": {"r²SCAN": 2.9, "HSE06": 2.6, "DD-PBE0": 2.5, "HISS": 1.7, "HSE06, relaxed": 2.5}, "range_in_decades": 1.2}, "400 °C": {"prefactor_THz": 13.0, "log10_of_the_rate_per_second": {"r²SCAN": 5.2, "HSE06": 4.9, "DD-PBE0": 4.9, "HISS": 4.2, "HSE06, relaxed": 4.8}, "range_in_decades": 0.9}}}], "barriers_of_the_other_hops_that_were_found,_in_r²SCAN_at_the_lower_cutoff_eV": [1.26, 1.4, 1.67, 2.27, 2.39]}, {"charge": "0", "start": {"it_is": "a peroxide ion", "bonds": ["O–O at 1.448 Å"], "its_anions": [{"atom": "O", "its_metals_(and_how_many_O_each_has)": "Ga at 1.88 Å (4 O), In at 2.13 Å (6 O)", "Bader_charge_e": -0.7}, {"atom": "O", "its_metals_(and_how_many_O_each_has)": "Ga at 1.96 Å (5 O), Ga at 1.98 Å (5 O)", "Bader_charge_e": -0.71}]}, "other_charges'_lowest_forms,_with_electrons_at_the_conduction_edge": {"−1": {"away_Å": 0.7, "over_this_start,_with_that_move_but_no_barrier_eV": {"r²SCAN": -1.11, "HSE06": -1.17, "DD-PBE0": -1.68, "HISS": -1.63, "HSE06, relaxed": -1.19}}, "−2": {"away_Å": 2.0, "over_this_start,_with_that_move_but_no_barrier_eV": {"r²SCAN": -2.17, "HSE06": -2.58, "DD-PBE0": -3.59, "HISS": -3.49, "HSE06, relaxed": -2.64}}}, "search": "36 relaxations at neighbouring places, 11 NEBs and 12 saddles, some of which may be the same", "hops": [{"hop": "the O–O bond passes to another pair of O", "saddles_on_the_way": 1, "film's_change": {"furthest_move": "O by 2.12 Å", "move_over_0.5_Å": "3 O and 1 Ga", "bonds_broken": "2 In–O and 3 Ga–O", "bonds_made": "1 In–O and 2 Ga–O"}, "saddle": {"its_unstable_mode_moves_most": "O", "bonds": ["O–O at 2.045 Å", "O–O at 1.920 Å"], "its_anions": [{"atom": "O", "its_metals_(and_how_many_O_each_has)": "Ga at 1.91 Å (5 O), In at 2.33 Å (6 O)", "Bader_charge_e": -0.64}, {"atom": "O", "its_metals_(and_how_many_O_each_has)": "Ga at 1.86 Å (5 O), Ga at 1.87 Å (4 O)", "Bader_charge_e": -1.11}, {"atom": "O", "its_metals_(and_how_many_O_each_has)": "Ga at 1.93 Å (4 O), Ga at 2.06 Å (5 O), In at 2.16 Å (6 O)", "Bader_charge_e": -1.03}], "moving_O's_metals": "Ga at 1.91 Å (5 O), In at 2.33 Å (6 O)", "atoms_within_3.5_Å_of_the_moving_O_xyz": "O 0.00 0.00 0.00; Ga 1.12 -1.54 0.09; O -0.63 -1.52 -1.00; O 1.28 1.20 1.05; In -2.06 -0.96 0.53; O 2.31 -1.01 -1.16; O 1.64 -1.44 1.93; Ga 1.37 0.23 2.65; O -1.03 -2.21 1.84; O -2.21 2.12 0.35; O -1.58 0.63 -2.72; Ga -1.73 -1.18 -2.55; Ga 1.69 2.83 0.27; Ga -2.56 1.66 -1.46; O -3.33 0.12 -0.66", "imaginary_wavenumber_cm⁻¹": 317}, "end": {"it_is": "a peroxide ion", "bonds": ["O–O at 1.501 Å"], "its_anions": [{"atom": "O", "its_metals_(and_how_many_O_each_has)": "Ga at 2.00 Å (5 O)", "Bader_charge_e": -0.65}, {"atom": "O", "its_metals_(and_how_many_O_each_has)": "Ga at 1.93 Å (4 O), Ga at 1.94 Å (5 O)", "Bader_charge_e": -0.8}]}, "end_over_the_start_eV": {"r²SCAN": 0.34, "HSE06": 0.33, "DD-PBE0": 0.33, "HISS": 0.31, "HSE06, relaxed": 0.31}, "barrier_eV": {"r²SCAN": 1.13, "HSE06": 1.5, "DD-PBE0": 1.61, "HISS": 1.79, "HSE06, relaxed": 1.48}, "barrier's_range_across_methods": {"eV": 0.66, "percent_of_their_mean": 44}, "zero-point_change_eV": -0.05, "rates": {"100 °C": {"prefactor_THz": 100.0, "log10_of_the_rate_per_second": {"r²SCAN": -1.2, "HSE06": -6.3, "DD-PBE0": -7.7, "HISS": -10.2, "HSE06, relaxed": -6.0}, "range_in_decades": 8.9}, "250 °C": {"prefactor_THz": 83.0, "log10_of_the_rate_per_second": {"r²SCAN": 3.1, "HSE06": -0.6, "DD-PBE0": -1.6, "HISS": -3.3, "HSE06, relaxed": -0.3}, "range_in_decades": 6.4}, "400 °C": {"prefactor_THz": 76.0, "log10_of_the_rate_per_second": {"r²SCAN": 5.4, "HSE06": 2.6, "DD-PBE0": 1.8, "HISS": 0.5, "HSE06, relaxed": 2.8}, "range_in_decades": 5.0}}}], "barriers_of_the_other_hops_that_were_found,_in_r²SCAN_at_the_lower_cutoff_eV": [1.17, 1.48, 1.49, 1.56, 1.58, 1.86], "notes": ["In r²SCAN, HSE06, DD-PBE0, HISS and relaxed HSE06, another charge's lowest form lies under the top of every hop that was found, so it may sooner change its charge in a film that has free electrons. Doing so in place may take more."]}], "note_on_the_runs": "A run of rough relaxations has up to four, with the time of all and the steps of the longest.", "run_times": ["rough r²SCAN relaxations of a search, in our DFT code, 15 runs (181 atoms): 322 to 1,384 s each on 4 vCPUs (AMD EPYC, Intel Xeon).", "rough r²SCAN bands, with their saddles and descents, in our DFT code, 26 runs (181 atoms): 316 to 5,545 s each on 4 vCPUs (AMD EPYC, AMD EPYC 9755, Intel Xeon).", "r²SCAN saddle search and single point, in our DFT code, 3 runs (181 atoms): 347 to 424 s each on 8 vCPUs (AMD EPYC, AMD EPYC 9755).", "single points in HSE06, DD-PBE0, HISS, with the search for lower states, in our DFT code, 6 runs (181 atoms): 39 to 54 s each on one H100.", "HSE06 saddle search and single point, in our DFT code, 3 runs (181 atoms): 29 to 32 s each on one H100.", "r²SCAN relaxation and single point, in our DFT code, 3 runs (181 atoms): 180 to 294 s each on 8 vCPUs (AMD EPYC, AMD EPYC 9755, Intel Xeon).", "HSE06 relaxation and single point, in our DFT code, 3 runs (181 atoms): 21 to 27 s each on one H100.", "the whole cell's rough r²SCAN force constants, by finite differences, in our DFT code, 5 runs (181 atoms): 182 to 248 s each on one H100."]}